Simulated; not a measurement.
{"series": "Local modes of B_Si–F_i(0) across hosts", "what_changes": "the host", "about": "These values are gathered from the members' own records, and the series may have further members that aren't given here. A pair of members is compared in the methods that have both. The methods disagree on it if two put it in opposite orders, each by more than any stated margin, and it's otherwise too close to tell if one is within that margin. Signs are counted likewise. A percentage is null where the mean size is within the margin. Agreement between methods doesn't show that they're right.", "quantities": [{"quantity": "the harmonic wavenumber of the highest local vibrational mode of the defect's light atoms and their neighbours, in cm⁻¹", "methods_and_checks": ["Plane-wave PAW DFT in VASP, by finite displacements, in cells of 64 to 224 sites. Each method relaxes the defect itself, on one fixed lattice. A mode counts as local only outside the host's phonon bands, so a defect with none may still vibrate faster than one whose mode lies in a gap between them. Another method's value is for the mode that is highest in r²SCAN, though it may not be that method's own highest. It's r²SCAN's value times their ratio, which may be from a smaller cell or fewer k-points. A small v is a vacancy. For modes of heavier atoms, r²SCAN passed a check against 45 measured lines in semiconductors, with none in an oxide. It found no mode for one. Its harmonic values of the rest were 2.0% off on average and 9% at worst, and its changes between defects in one host were 8% off, with the right sign in 269 of the 270 that were over 3%. HSE06 was about 2% off, and PBEsol and RPBE 3 to 4% too low."], "members": [{"member": "4H-SiC", "note": "In r²SCAN it lies 1% above the host's phonon bands, but so near them that the longest longitudinal optical waves, which the cell lacks, may reach it. It's mostly a motion of the atoms about the light ones. Its form may be metastable in r²SCAN.", "r²SCAN": 968.0, "HSE06": 981.0, "PBEsol": 947.0, "RPBE": 950.0}, {"member": "silicon", "note": "In r²SCAN it lies 31% above the host's phonon bands. The light atom with the largest share is B (79%), which is nearest to Si at 2.01 Å and Si at 2.08 Å.", "r²SCAN": 682.0, "HSE06": 694.0, "PBEsol": 687.0, "RPBE": 693.0}], "agreement": {"margin": 10.0, "all methods": {"on_each_member's_sign": {"agree": 2, "disagree": 0}, "on_each_pair's_order": {"agree": 1, "disagree": 0}}, "HSE06 against r²SCAN": {"on_each_member's_sign": {"agree": 2, "disagree": 0}, "on_each_pair's_order": {"agree": 1, "disagree": 0}, "mean_difference": 12.5, "mean_absolute_difference_as_percent_of_the_mean_size": 1.5, "mean_absolute_difference_in_changes_between_members_as_percent_of_their_mean_size": 0.3}, "PBEsol against r²SCAN": {"on_each_member's_sign": {"agree": 2, "disagree": 0}, "on_each_pair's_order": {"agree": 1, "disagree": 0}, "mean_difference": -8.0, "mean_absolute_difference_as_percent_of_the_mean_size": 1.6, "mean_absolute_difference_in_changes_between_members_as_percent_of_their_mean_size": 9.1}, "RPBE against r²SCAN": {"on_each_member's_sign": {"agree": 2, "disagree": 0}, "on_each_pair's_order": {"agree": 1, "disagree": 0}, "mean_difference": -3.5, "mean_absolute_difference_as_percent_of_the_mean_size": 1.8, "mean_absolute_difference_in_changes_between_members_as_percent_of_their_mean_size": 10.1}}}]}